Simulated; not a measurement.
{"series": "Adsorption of single atoms on bare bixbyite In₂O₃(111)", "what_changes": "the element", "about": "These values are gathered from the members' own records, and the series may have further members that aren't given here. A pair of members is compared in the methods that have both. The methods disagree on it if two put it in opposite orders, each by more than any stated margin, and it's otherwise too close to tell if one is within that margin. Signs are counted likewise. A percentage is null where the mean size is within the margin. Agreement between methods doesn't show that they're right.", "quantities": [{"quantity": "adsorption energy, in eV", "methods_and_checks": ["Plane-wave PAW DFT, with one adsorbate in a periodic slab's cell. A learned potential proposed the poses, r²SCAN+rVV10 relaxed the best, and the other functionals took its lowest structure, which they relaxed again on metals and left as it was elsewhere, so another form may be lower in them. Each value is for the lowest structure found in which the adsorbate stays whole, counted from the clean slab and the free adsorbate, and is negative for binding. A member that reacted in every start, or in effect in its lowest structure, is missing. Reactions weren't searched for and no barrier was calculated, so a member with no remark on a lower product may be only metastable too. Members can also differ in their cell, as each one's coverage shows, and unlike surfaces in their slab's thickness and in how fully they're ended."], "members": [{"member": "H", "note": "0.6 per nm²; H bonded to the surface's O at 0.96 Å; on a denser k-mesh than usual; this state may have a partly filled band, so its energy may depend more than usual on the coverage; its class is unchecked against measurements; its own record has a doubt", "r²SCAN+rVV10": -3.54, "rev-vdW-DF2": -3.77, "RPBE-D3": -3.46}, {"member": "N", "note": "0.6 per nm²; N bonded to the surface's O at 1.25 Å, with 2 In–O bonds of the slab opened; on a denser k-mesh than usual; this state may have a partly filled band, so its energy may depend more than usual on the coverage; its class is unchecked against measurements; its own record has a doubt", "r²SCAN+rVV10": -2.29, "rev-vdW-DF2": -2.73, "RPBE-D3": -2.44}, {"member": "O", "note": "0.6 per nm²; O bonded to the surface's In at 2.06 Å, with 1 In–O bond of the slab opened; its class is unchecked against measurements", "r²SCAN+rVV10": -2.21, "rev-vdW-DF2": -2.46, "RPBE-D3": -2.05, "HSE06-D3": -2.09, "ωB97M-V": -2.16}, {"member": "F", "note": "0.6 per nm²; F bonded to the surface's In at 2.22 Å; its class is unchecked against measurements", "r²SCAN+rVV10": -2.92, "rev-vdW-DF2": -2.91, "RPBE-D3": -2.61, "HSE06-D3": -2.56, "ωB97M-V": -2.68}, {"member": "Cl", "note": "0.6 per nm²; Cl bonded to the surface's In at 2.64 Å; its class is unchecked against measurements", "r²SCAN+rVV10": -2.12, "rev-vdW-DF2": -1.84, "RPBE-D3": -1.69, "HSE06-D3": -1.94, "ωB97M-V": -1.85}], "agreement": {"margin": 0.05, "all methods": {"on_each_member's_sign": {"agree": 5, "disagree": 0}, "on_each_pair's_order": {"agree": 10, "disagree": 0}}, "rev-vdW-DF2 against r²SCAN+rVV10": {"on_each_member's_sign": {"agree": 5, "disagree": 0}, "on_each_pair's_order": {"agree": 10, "disagree": 0}, "mean_difference": -0.126, "mean_absolute_difference_as_percent_of_the_mean_size": 9.3, "mean_absolute_difference_in_changes_between_members_as_percent_of_their_mean_size": 47.9}, "RPBE-D3 against r²SCAN+rVV10": {"on_each_member's_sign": {"agree": 5, "disagree": 0}, "on_each_pair's_order": {"agree": 10, "disagree": 0}, "mean_difference": 0.166, "mean_absolute_difference_as_percent_of_the_mean_size": 8.6, "mean_absolute_difference_in_changes_between_members_as_percent_of_their_mean_size": 39.2}, "HSE06-D3 against r²SCAN+rVV10": {"on_each_member's_sign": {"agree": 3, "disagree": 0}, "on_each_pair's_order": {"agree": 3, "disagree": 0}, "mean_difference": 0.22, "mean_absolute_difference_as_percent_of_the_mean_size": 9.1, "mean_absolute_difference_in_changes_between_members_as_percent_of_their_mean_size": 30.0}, "ωB97M-V against r²SCAN+rVV10": {"on_each_member's_sign": {"agree": 3, "disagree": 0}, "on_each_pair's_order": {"agree": 3, "disagree": 0}, "mean_difference": 0.187, "mean_absolute_difference_as_percent_of_the_mean_size": 7.7, "mean_absolute_difference_in_changes_between_members_as_percent_of_their_mean_size": 27.5}}}]}